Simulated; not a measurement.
{"formula": "TlSi3As3", "space_group": "Pbam", "property": "Bader charges", "method": {"name": "r²SCAN+rVV10, with Bader's analysis of the density", "program": "our DFT code", "known_error": "In our tests on over 100 crystals, our DFT code's and VASP's mean charges of an element differed by 0.01 e in the median, and by about 0.3 e at most, in perchlorates, where our DFT code's match a calculation with all the electrons."}, "notes": ["Sites are numbered by element in the order of the structure's list, and are given only where an element's atoms differ by 0.05 e or more.", "A Bader charge is not an oxidation state: in a salt it's usually smaller, and in an alloy it also counts how the atoms share the space.", "Our own script averages the atoms' charges, and gives any maximum of the density on a bond between two like atoms of a non-metal or metalloid to those atoms.", "The values leave out spin–orbit coupling.", "The remaining notes are on the crystal's structure and ground state.", "With spin–orbit coupling a gap in r²SCAN+rVV10 is usually too narrow, so it needn't be nearer the real one than the gap without."], "caution": "The crystal's structure or ground state is in some doubt; see the notes after the results.", "values": {"mean_charges_e": {"Tl": 0.49, "Si": 0.77, "As": -0.94}, "charges_of_unlike_sites_e": {"Si1": 0.59, "Si2": 0.92, "Si3": 0.82, "As1": -0.87, "As2": -0.96, "As3": -0.98}, "mean_basin_volumes_Å3": {"Tl": 30.9, "Si": 15.6, "As": 31.3}}, "structure": {"cell": {"a": 10.05, "b": 18.68, "c": 3.653}, "sites": [["Tl", "4g", 0.182, 0.1979, 0], ["Si", "4g", 0.1121, 0.9847, 0], ["Si", "4g", 0.1755, 0.8643, 0], ["Si", "4h", 0.0925, 0.4626, 0.5], ["As", "4g", 0.085, 0.3815, 0], ["As", "4h", 0.1046, 0.7954, 0.5], ["As", "4h", 0.2192, 0.0422, 0.5]], "relaxed_in": "r²SCAN+rVV10", "starting_structure": "a guess, made by putting other elements into another crystal's structure, and relaxing or resizing it with learned potentials"}, "ground_state": {"method": "r²SCAN+rVV10", "program": "our DFT code", "energy_above_hull_meV_per_atom": 0, "magnetic_order": "none"}, "notes_on_the_results": {"notes": ["The remaining notes are on the crystal's structure and ground state.", "The ground state's band edges weren't searched for again with spin–orbit coupling, so its gap with that may be too wide.", "In r²SCAN+rVV10, a gap as narrow as this crystal's is often half the real one, or less."]}, "run_times": {"this_property": ["Our DFT code, r²SCAN+rVV10 single point with Bader charges (28 atoms, 72 k-points): 39 s on 16 vCPUs (Intel Xeon)."]}}